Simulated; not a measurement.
{"formula": "Ra2NH", "space_group": "P-3m1", "property": "effective masses", "method": {"name": "r²SCAN+rVV10 without spin–orbit coupling or phonons, as the bare bands' conductivity masses, averaged over each edge's carriers at 300 K", "program": "The DFT code and BoltzTraP2 26.3.1", "known_error": "In our tests against HSE06 with spin–orbit coupling, r²SCAN's mean masses were 8% off for the electrons of 12 semiconductors and 13% off for the holes of nine, which were mostly too light."}, "notes": ["A carrier's mass is the harmonic mean over directions.", "The distance to the next band is the least at one k-point, among the states within 0.1 eV of the edge.", "Spin–orbit coupling on its heavy atoms can change the masses markedly.", "The remaining notes are on the crystal's structure and ground state.", "Nearly all the compounds of Ra from which the hull is built are copies of like elements' compounds, so a missing competing phase is likelier than usual.", "The gap in r²SCAN+rVV10 is typically 20 to 30% too narrow, by our tests."], "structure": {"cell": {"a": 4.019, "c": 7.049}, "sites": [["Ra", "2d", "1/3", "2/3", 0.2249], ["N", "1a", 0, 0, 0], ["H", "1b", 0, 0, 0.5]], "relaxed_in": "r²SCAN+rVV10", "starting_structure": "a guess, made by putting other elements into another crystal's structure, with its cell estimated from like compounds, by learned potentials and a fit to DFT's volumes"}, "values": {"electron_mass_mₑ": 0.26, "electron_masses_by_direction_mₑ": {"in the ab plane": 0.27, "along c": 0.23}, "electron_density_of_states_mass_mₑ": 0.25, "effective_density_of_conduction_states_at_300_K_per_cm3": 3.2e+18, "conduction_bottom_at": "A", "distance_to_the_next_conduction_band_eV": 1.97, "hole_mass_mₑ": 1.5, "hole_masses_by_direction_mₑ": {"in the ab plane": 1.4, "along c": 1.6}, "hole_density_of_states_mass_mₑ": 2.7, "effective_density_of_valence_states_at_300_K_per_cm3": 1.1e+20, "valence_top_at": "L", "distance_to_the_next_valence_band_eV": 0.2}, "ground_state": {"method": "r²SCAN+rVV10", "program": "dft", "energy_above_hull_meV_per_atom": 0, "magnetic_order": "none"}, "run_times": {"this_property": ["r²SCAN+rVV10 single point with band energies, 6 runs (4 atoms, 144 k-points): from 8 s (bands at 31 k-points) to 17 s (bands at 320 k-points) on 4 vCPUs (AMD EPYC), summing to 76 s.", "BoltzTraP2, band interpolation and Boltzmann transport (4 atoms, 4 bands, 409 irreducible k-points): 41 s on 4 vCPUs (AMD EPYC).", "Together these used 7.8 vCPU-minutes."]}}